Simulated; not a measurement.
{"material": "P-3m1 CaI₂(0001) on P6₃/mmc BN(0001)", "family": "junctions of semiconductors and insulators", "design": {"substrate": "BN", "film": "CaI2", "fit": 1}, "method": "One abrupt interface between two stoichiometric slabs in vacuum, at 0 K, with the film strained to the substrate. Indices are on the axes of each space group's standard setting. Each crystal was relaxed beforehand in r²SCAN+rVV10 in VASP. The learned potential PET-MAD ranked its faces and endings, and with D3 chose the arrangement, and but for magnetic metals and some other magnets set the film's thinning and inner displacements and each slab's far face, which DFT holds as they are. r²SCAN+rVV10 in our DFT code (PAW, 480 eV, dipole correction) relaxed up to 6 Å on each side of the interface, and the same atoms of each slab alone, for up to three pairs of endings. The values are those of the pair with the highest work of separation less the cost of its two cuts, which is the potential's less what the bare slabs gain in DFT. Band edges are those of the unstrained bulk crystals in HSE06, plus any spin–orbit shift from r²SCAN in VASP, lined up by the atoms' potentials in each slab's middle, and followed to the interface along any field there.", "check_against_measurements": {"summary": "The valence offsets were compared with published measurements on 103 pairs, whatever face was measured, and the conduction offsets on 40, many of them derived from measured gaps. They were 0.91 and 0.93 eV off (root mean square). Half of the valence offsets were within 0.38 eV, but 19 missed by over 1 eV, and the worst by 3.9 eV. Sorted afterwards, those with a face that is said to be made neutral by a partly filled plane, or with a warning of a field, did no better than predicting no change, and those with a gap of over 6 eV were about 1.2 eV off. The work and the dipole are unchecked. About a fifth of the library was added after this comparison: most of its magnets, ordered alloys and semimetals, every crystal of over 24 atoms, and those with Pr, Nd or a noble gas.", "properties": {"valence offset": {"bar": "missed, with a mean error in a change of 0.92 eV, against a bar of 0.35 and 1.76 for predicting no change", "least_change_taken_as_resolved": "0.95 eV"}, "conduction offset": {"bar": "missed, with a mean error in a change of 0.70 eV, against a bar of 0.35 and 1.42 for predicting no change", "least_change_taken_as_resolved": "0.95 eV"}}}, "warnings": ["Nothing tests how far the two crystals would react in time, or whether this interface could be grown. Other faces, endings or oxygen contents can give very different values."], "substrate": {"formula": "BN", "space_group": "P6_3/mmc", "lattice_lengths_A": [2.502, 2.502, 6.471], "face": "(0001)", "cells_in_the_ending": 1, "outer_planes_before_relaxing": "BN, BN at 3.2 Å", "on_the_relaxed_bare_face": "each element's outermost atom lies at a depth of 0.0 Å for B and 0.0 Å for N", "hse06_gap_eV": 5.52, "r2scan_rvv10_gap_without_spin_orbit_coupling_eV": 4.72, "spin_orbit_coupling_included": false, "bare_ionisation_energy_eV": 6.58, "bare_electron_affinity_eV": 1.07}, "film": {"formula": "CaI2", "space_group": "P-3m1", "lattice_lengths_A": [4.473, 4.473, 6.988], "face": "(0001)", "cells_in_the_ending": 1, "outer_planes_before_relaxing": "I, Ca at 1.8 Å", "on_the_relaxed_bare_face": "each element's outermost atom lies at a depth of 0.0 Å for I and 1.8 Å for Ca", "note": "The lattice lengths are the unstrained crystal's, and the bare levels the strained film's.", "hse06_gap_eV": 4.28, "r2scan_rvv10_gap_without_spin_orbit_coupling_eV": 3.91, "spin_orbit_coupling_included": true, "bare_ionisation_energy_eV": 6.8, "bare_electron_affinity_eV": 2.52}, "fit": "4 cells of CaI₂(0001) on 13 of BN(0001), with [1-210] along [7-5-20], in 70.5 Å² and 192 atoms; the film is strained by +0.9% and +0.9% in the plane and −1.3% along its normal", "values": {"valence_offset_eV": -0.11, "conduction_offset_eV": -1.35, "work_of_separation_J_per_m2": 0.23, "shortest_distance_across_A": 3.62, "interface_dipole_eV": 0.11, "alignment": "between types I and II, as the two valence edges are nearly level"}, "standard_errors": {}, "definitions": {"valence_offset_eV": "The film's valence edge less the substrate's.", "conduction_offset_eV": "The film's conduction edge less the substrate's.", "work_of_separation_J_per_m2": "The energy to part the interface into two relaxed slabs, with the film still strained.", "shortest_distance_across_A": "The shortest distance between an atom of the substrate and one of the film.", "interface_dipole_eV": "How far joining raises the film's levels against the substrate's, from where a common vacuum level puts them."}, "search": ["the learned potential PET-MAD, with D3's dispersion, relaxed 32 placings, and has a work of separation of 0.24 J/m² for this one", "BN ends, before relaxing and in one cell of its face, in BN, BN at 3.2 Å", "CaI₂ ends, before relaxing and in one cell of its face, in I, Ca at 1.8 Å"], "other_endings": [], "bonding": "shortest distance across 3.62 Å (I–N, the film's atom first); contacts within 1.17 times their covalent radii and 0.7 Å of both atoms' shortest: none", "structure": {"cell_A": [[-2.502, 8.668, 0.0], [-6.256, -6.501, 0.0], [0.0, 0.0, 51.2]], "symbols": "B N B N B N B N B N B N B N B N B N B N B N B N B N B N B N B N B N B N B N B N B N B N B N B N B N B N B N B N B N B N B N B N B N B N B N B N B N B N B N B N B N B N B N B N B N B N B N B N B N B N B N B N B N B N B N B N B N B N B N B N B N B N B N B N B N B N B N B N B N B N B N B N B N B N B N B N B N B N I Ca I I Ca I I Ca I I Ca I I Ca I I Ca I I Ca I I Ca I I Ca I I Ca I I Ca I I Ca I", "substrate_atoms": 156, "positions_from_the_learned_potential_A": [[-4.99, -2.89, 6.8], [-3.74, -3.61, 6.8], [-3.76, -3.62, 10.12], [-5.01, -2.9, 10.12], [-5.0, -2.89, 13.49], [-3.75, -3.61, 13.49], [-3.75, -3.61, 16.73], [-5.0, -2.89, 16.73], [-5.01, -2.89, 20.09], [-3.76, -3.61, 20.09], [-3.78, -3.62, 23.41], [-5.03, -2.9, 23.42], [-6.24, -0.72, 6.8], [-4.99, -1.44, 6.8], [-5.01, -1.45, 10.12], [-6.27, -0.73, 10.12], [-6.26, -0.72, 13.49], [-5.0, -1.44, 13.49], [-5.0, -1.44, 16.73], [-6.26, -0.72, 16.73], [-6.26, -0.73, 20.09], [-5.01, -1.45, 20.09], [-5.03, -1.45, 23.41], [-6.28, -0.73, 23.4], [-7.49, 1.44, 6.8], [-6.24, 0.72, 6.8], [-6.27, 0.71, 10.12], [-7.52, 1.44, 10.12], [-7.51, 1.44, 13.49], [-6.26, 0.72, 13.49], [-6.26, 0.72, 16.73], [-7.51, 1.44, 16.73], [-7.51, 1.44, 20.09], [-6.26, 0.72, 20.09], [-6.28, 0.71, 23.41], [-7.53, 1.43, 23.42], [-3.74, -0.72, 6.8], [-2.49, -1.44, 6.8], [-2.51, -1.45, 10.12], [-3.76, -0.73, 10.12], [-3.75, -0.72, 13.49], [-2.5, -1.44, 13.49], [-2.5, -1.44, 16.73], [-3.75, -0.72, 16.73], [-3.76, -0.73, 20.09], [-2.51, -1.45, 20.09], [-2.52, -1.45, 23.41], [-3.78, -0.73, 23.41], [-4.99, 1.44, 6.8], [-3.74, 0.72, 6.8], [-3.76, 0.71, 10.12], [-5.01, 1.44, 10.12], [-5.0, 1.44, 13.49], [-3.75, 0.72, 13.49], [-3.75, 0.72, 16.73], [-5.0, 1.44, 16.73], [-5.01, 1.44, 20.09], [-3.76, 0.72, 20.09], [-3.78, 0.71, 23.41], [-5.03, 1.44, 23.42], [-6.24, 3.61, 6.8], [-4.99, 2.89, 6.8], [-5.01, 2.88, 10.12], [-6.27, 3.6, 10.12], [-6.26, 3.61, 13.49], [-5.0, 2.89, 13.49], [-5.0, 2.89, 16.73], [-6.26, 3.61, 16.73], [-6.26, 3.61, 20.09], [-5.01, 2.89, 20.09], [-5.03, 2.88, 23.41], [-6.28, 3.6, 23.39], [-2.49, 1.44, 6.8], [-1.23, 0.72, 6.8], [-1.26, 0.71, 10.12], [-2.51, 1.44, 10.12], [-2.5, 1.44, 13.49], [-1.25, 0.72, 13.49], [-1.25, 0.72, 16.73], [-2.5, 1.44, 16.73], [-2.5, 1.44, 20.09], [-1.25, 0.72, 20.09], [-1.28, 0.71, 23.41], [-2.53, 1.44, 23.41], [-3.74, 3.61, 6.8], [-2.49, 2.89, 6.8], [-2.51, 2.88, 10.12], [-3.76, 3.6, 10.12], [-3.75, 3.61, 13.49], [-2.5, 2.89, 13.49], [-2.5, 2.89, 16.73], [-3.75, 3.61, 16.73], [-3.76, 3.61, 20.09], [-2.51, 2.89, 20.09], [-2.53, 2.88, 23.41], [-3.78, 3.6, 23.42], [-4.99, 5.78, 6.8], [-3.74, 5.06, 6.8], [-3.76, 5.05, 10.12], [-5.01, 5.77, 10.12], [-5.0, 5.78, 13.49], [-3.75, 5.06, 13.49], [-3.75, 5.06, 16.73], [-5.0, 5.78, 16.73], [-5.01, 5.78, 20.09], [-3.75, 5.05, 20.09], [-3.78, 5.05, 23.41], [-5.03, 5.77, 23.42], [-6.24, -5.06, 6.8], [-7.49, 2.89, 6.8], [-7.52, 2.88, 10.12], [-6.27, -5.07, 10.12], [-6.26, -5.06, 13.49], [-7.51, 2.89, 13.49], [-7.51, 2.89, 16.73], [-6.26, -5.06, 16.73], [-6.26, -5.06, 20.09], [-7.51, 2.89, 20.09], [-7.53, 2.88, 23.41], [-6.28, -5.07, 23.42], [-1.23, 3.61, 6.8], [-6.24, -3.61, 6.8], [-6.27, -3.62, 10.12], [-1.26, 3.6, 10.12], [-1.25, 3.61, 13.49], [-6.26, -3.61, 13.49], [-6.26, -3.61, 16.73], [-1.25, 3.61, 16.73], [-1.25, 3.61, 20.09], [-6.26, -3.62, 20.09], [-6.28, -3.62, 23.42], [-1.27, 3.6, 23.41], [-2.49, 5.78, 6.8], [-7.49, -1.44, 6.8], [-7.52, -1.45, 10.12], [-2.51, 5.77, 10.12], [-2.5, 5.78, 13.49], [-7.51, -1.44, 13.49], [-7.51, -1.44, 16.73], [-2.5, 5.78, 16.73], [-2.5, 5.77, 20.09], [-7.51, -1.45, 20.09], [-7.53, -1.45, 23.41], [-2.53, 5.77, 23.4], [-1.23, -0.72, 6.8], [-2.49, 7.22, 6.8], [-2.51, 7.21, 10.12], [-1.26, -0.73, 10.12], [-1.25, -0.72, 13.49], [-2.5, 7.22, 13.49], [-2.5, 7.22, 16.73], [-1.25, -0.72, 16.73], [-1.25, -0.73, 20.09], [-2.5, 7.22, 20.09], [-2.52, 7.21, 23.41], [-1.27, -0.73, 23.41], [-5.73, -3.34, 44.4], [-6.35, -5.87, 42.65], [-1.97, 2.44, 40.88], [-5.73, -3.34, 37.44], [-6.35, -5.86, 35.69], [-1.97, 2.44, 33.93], [-5.72, -3.32, 30.51], [-6.34, -5.86, 28.78], [-1.96, 2.45, 27.0], [-3.85, 4.24, 44.4], [-4.47, 1.71, 42.65], [-6.35, 3.52, 40.88], [-3.85, 4.25, 37.44], [-4.48, 1.72, 35.69], [-6.35, 3.53, 33.93], [-3.85, 4.26, 30.51], [-4.47, 1.74, 28.78], [-6.35, 3.54, 26.99], [-6.98, 0.99, 44.4], [-7.6, -1.54, 42.65], [-3.22, 6.77, 40.88], [-6.98, 1.0, 37.44], [-7.6, -1.53, 35.69], [-3.22, 6.78, 33.93], [-6.97, 1.01, 30.51], [-7.6, -1.52, 28.78], [-3.23, 6.78, 27.0], [-2.6, -0.09, 44.4], [-3.22, -2.62, 42.65], [-5.1, -0.81, 40.88], [-2.6, -0.09, 37.44], [-3.22, -2.61, 35.69], [-5.1, -0.81, 33.93], [-2.59, -0.07, 30.51], [-3.22, -2.6, 28.78], [-5.1, -0.79, 27.0]], "relaxed_positions_A": [[-4.99, -2.89, 6.8], [-3.74, -3.61, 6.8], [-3.76, -3.62, 10.12], [-5.01, -2.9, 10.12], [-5.0, -2.89, 13.49], [-3.75, -3.61, 13.49], [-3.75, -3.61, 16.73], [-5.0, -2.89, 16.73], [-5.01, -2.89, 20.07], [-3.76, -3.62, 20.07], [-3.78, -3.62, 23.39], [-5.03, -2.9, 23.4], [-6.24, -0.72, 6.8], [-4.99, -1.44, 6.8], [-5.01, -1.45, 10.12], [-6.27, -0.73, 10.12], [-6.26, -0.72, 13.49], [-5.0, -1.44, 13.49], [-5.0, -1.44, 16.73], [-6.26, -0.72, 16.73], [-6.26, -0.73, 20.07], [-5.01, -1.45, 20.07], [-5.03, -1.45, 23.39], [-6.28, -0.73, 23.39], [-7.49, 1.44, 6.8], [-6.24, 0.72, 6.8], [-6.27, 0.71, 10.12], [-7.52, 1.44, 10.12], [-7.51, 1.44, 13.49], [-6.26, 0.72, 13.49], [-6.26, 0.72, 16.73], [-7.51, 1.44, 16.73], [-7.51, 1.44, 20.07], [-6.26, 0.72, 20.07], [-6.28, 0.71, 23.4], [-7.53, 1.44, 23.4], [-3.74, -0.72, 6.8], [-2.49, -1.44, 6.8], [-2.51, -1.45, 10.12], [-3.76, -0.73, 10.12], [-3.75, -0.72, 13.49], [-2.5, -1.44, 13.49], [-2.5, -1.44, 16.73], [-3.75, -0.72, 16.73], [-3.76, -0.73, 20.07], [-2.51, -1.45, 20.07], [-2.52, -1.45, 23.39], [-3.78, -0.73, 23.39], [-4.99, 1.44, 6.8], [-3.74, 0.72, 6.8], [-3.76, 0.71, 10.12], [-5.01, 1.44, 10.12], [-5.0, 1.44, 13.49], [-3.75, 0.72, 13.49], [-3.75, 0.72, 16.73], [-5.0, 1.44, 16.73], [-5.01, 1.44, 20.07], [-3.76, 0.72, 20.07], [-3.78, 0.71, 23.39], [-5.03, 1.44, 23.4], [-6.24, 3.61, 6.8], [-4.99, 2.89, 6.8], [-5.01, 2.88, 10.12], [-6.27, 3.6, 10.12], [-6.26, 3.61, 13.49], [-5.0, 2.89, 13.49], [-5.0, 2.89, 16.73], [-6.26, 3.61, 16.73], [-6.26, 3.61, 20.07], [-5.01, 2.89, 20.07], [-5.03, 2.88, 23.39], [-6.28, 3.6, 23.37], [-2.49, 1.44, 6.8], [-1.23, 0.72, 6.8], [-1.26, 0.71, 10.12], [-2.51, 1.44, 10.12], [-2.5, 1.44, 13.49], [-1.25, 0.72, 13.49], [-1.25, 0.72, 16.73], [-2.5, 1.44, 16.73], [-2.51, 1.44, 20.07], [-1.25, 0.72, 20.07], [-1.27, 0.71, 23.39], [-2.52, 1.44, 23.39], [-3.74, 3.61, 6.8], [-2.49, 2.89, 6.8], [-2.51, 2.88, 10.12], [-3.76, 3.6, 10.12], [-3.75, 3.61, 13.49], [-2.5, 2.89, 13.49], [-2.5, 2.89, 16.73], [-3.75, 3.61, 16.73], [-3.76, 3.61, 20.07], [-2.51, 2.89, 20.07], [-2.52, 2.88, 23.39], [-3.78, 3.6, 23.4], [-4.99, 5.78, 6.8], [-3.74, 5.06, 6.8], [-3.76, 5.05, 10.12], [-5.01, 5.77, 10.12], [-5.0, 5.78, 13.49], [-3.75, 5.06, 13.49], [-3.75, 5.06, 16.73], [-5.0, 5.78, 16.73], [-5.01, 5.78, 20.07], [-3.76, 5.05, 20.07], [-3.78, 5.05, 23.4], [-5.03, 5.77, 23.4], [-6.24, -5.06, 6.8], [-7.49, 2.89, 6.8], [-7.52, 2.88, 10.12], [-6.27, -5.07, 10.12], [-6.26, -5.06, 13.49], [-7.51, 2.89, 13.49], [-7.51, 2.89, 16.73], [-6.26, -5.06, 16.73], [-6.26, -5.06, 20.07], [-7.51, 2.89, 20.07], [-7.53, 2.88, 23.39], [-6.28, -5.07, 23.4], [-1.23, 3.61, 6.8], [-6.24, -3.61, 6.8], [-6.27, -3.62, 10.12], [-1.26, 3.6, 10.12], [-1.25, 3.61, 13.49], [-6.26, -3.61, 13.49], [-6.26, -3.61, 16.73], [-1.25, 3.61, 16.73], [-1.25, 3.61, 20.07], [-6.26, -3.62, 20.07], [-6.28, -3.62, 23.4], [-1.27, 3.6, 23.39], [-2.49, 5.78, 6.8], [-7.49, -1.44, 6.8], [-7.52, -1.45, 10.12], [-2.51, 5.77, 10.12], [-2.5, 5.78, 13.49], [-7.51, -1.44, 13.49], [-7.51, -1.44, 16.73], [-2.5, 5.78, 16.73], [-2.51, 5.78, 20.07], [-7.51, -1.45, 20.07], [-7.53, -1.45, 23.39], [-2.52, 5.77, 23.39], [-1.23, -0.72, 6.8], [-2.49, 7.22, 6.8], [-2.51, 7.21, 10.12], [-1.26, -0.73, 10.12], [-1.25, -0.72, 13.49], [-2.5, 7.22, 13.49], [-2.5, 7.22, 16.73], [-1.25, -0.72, 16.73], [-1.25, -0.73, 20.07], [-2.51, 7.22, 20.07], [-2.52, 7.21, 23.39], [-1.27, -0.73, 23.39], [-5.72, -3.33, 44.39], [-6.35, -5.86, 42.64], [-1.97, 2.45, 40.88], [-5.72, -3.33, 37.44], [-6.35, -5.86, 35.68], [-1.97, 2.45, 33.92], [-5.72, -3.33, 30.5], [-6.35, -5.86, 28.75], [-1.96, 2.45, 26.99], [-3.84, 4.25, 44.39], [-4.47, 1.72, 42.64], [-6.35, 3.53, 40.88], [-3.85, 4.26, 37.44], [-4.47, 1.73, 35.68], [-6.35, 3.53, 33.92], [-3.84, 4.26, 30.5], [-4.47, 1.73, 28.75], [-6.35, 3.54, 26.99], [-6.97, 1.0, 44.39], [-7.6, -1.53, 42.64], [-3.22, 6.78, 40.88], [-6.97, 1.01, 37.44], [-7.6, -1.52, 35.68], [-3.22, 6.78, 33.92], [-6.97, 1.01, 30.5], [-7.6, -1.52, 28.75], [-3.22, 6.79, 26.99], [-2.59, -0.08, 44.39], [-3.22, -2.61, 42.64], [-5.1, -0.8, 40.88], [-2.59, -0.08, 37.44], [-3.22, -2.61, 35.68], [-5.1, -0.8, 33.92], [-2.59, -0.07, 30.5], [-3.22, -2.6, 28.75], [-5.09, -0.8, 26.99]], "largest_force_eV_per_A": 0.017}, "run_times": ["structure search with the learned potential PET-MAD and D3 (192 atoms): 690 s on 16 vCPUs (Intel Xeon).", "r²SCAN+rVV10 potentials and edges of a bulk crystal in our DFT code, 2 runs (3 to 4 atoms): 3 s each on 16 vCPUs (AMD EPYC).", "HSE06 band edges of a bulk crystal in our DFT code, 2 runs (3 to 4 atoms): 4 to 5 s each on 16 vCPUs (AMD EPYC).", "r²SCAN+rVV10 relaxation of a slab in our DFT code, 3 runs (36 to 192 atoms): 15 to 131 s each on 16 vCPUs (AMD EPYC).", "r²SCAN+rVV10 single point of a slab in our DFT code, 3 runs (36 to 192 atoms): 14 to 327 s each on 16 vCPUs (AMD EPYC)."]}